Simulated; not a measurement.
{"formula": "Nb13In2", "space_group": "P-1", "property": "orbital make-up of the electronic states", "method": {"name": "r²SCAN, with Löwdin's projections of the states", "program": "our DFT code", "known_error": "In our tests on 61 crystals, our DFT code and VASP agreed within 0.05 eV on a centre and 1 point on a share nine times in ten, but another choice of orbitals often changes a share by 10 to 60% of itself, and typically moves a centre by 0.1 eV, or by 0.3 for an early metal's d and 0.7 for a metal's p."}, "notes": ["Our DFT code projects the states on free atoms' orbitals, made orthogonal by Löwdin's method, and our own script averages over energy, so counts and shares are approximate.", "A shell's centre is the mean energy of the middle 80% of its filled states, over all its element's atoms, and its marks are the means around their 10% and 90% points. Its count includes its share of the bonds, so a formally empty shell has one too.", "Energies are from the Fermi level, and states are counted down to −17 eV. A shell may have gaps between its marks, so its centre is a mean and needn't be a level. Weight in a distant band can pull a mark far out, and the centre too.", "Densities of states are of both spins, and are converged to about 5%, except beside narrow peaks and in dips. Those at the Fermi level are averaged over about 0.1 eV, so beside a steep edge they take in its tail.", "The rest of the states lies in shells that aren't named, such as most elements' outer s, or in no orbital, as between the atoms. Most metals' empty p shells aren't projected on, so their neighbours' counts and shares take in part of that weight.", "These states are calculated without spin–orbit coupling, which would split In 5p."], "structure": {"cell": {"a": 7.171, "b": 7.238, "c": 7.27, "alpha": 118.53, "beta": 92.98, "gamma": 117.22}, "sites": [["Nb", "1a", 0, 0, 0], ["Nb", "2i", 0.0702, 0.1991, 0.4542], ["Nb", "2i", 0.1941, 0.5998, 0.4058], ["Nb", "2i", 0.2685, 0.8098, 0.8692], ["Nb", "2i", 0.3409, 0.009, 0.3372], ["Nb", "2i", 0.3987, 0.1778, 0.7807], ["Nb", "2i", 0.4706, 0.4045, 0.2648], ["In", "2i", 0.1405, 0.3973, 0.9274]], "relaxed_in": "r²SCAN", "starting_structure": "a guess, made by putting other elements into another crystal's structure, and relaxing or resizing it with learned potentials"}, "values": {"filled_shells": {"Nb 4d": {"electrons_per_atom": 4.2, "centre_eV": -1.71, "lower_mark_eV": -3.4, "upper_mark_eV": -0.4}, "In 5s": {"electrons_per_atom": 1.0, "centre_eV": -6.5, "lower_mark_eV": -7.8, "upper_mark_eV": -2.7}, "In 5p": {"electrons_per_atom": 2.3, "centre_eV": -2.73, "lower_mark_eV": -5.0, "upper_mark_eV": -0.6}}, "states_at_the_fermi_level_per_eV_per_atom": 0.94, "mean_states_per_eV_per_atom_in_ranges_from_the_fermi_level": {"−1.5 to 0 eV": 1.26, "−0.3 to 0 eV": 1.13, "0 to 0.3 eV": 0.82, "0 to 1.5 eV": 0.67}, "shares_at_the_fermi_level_percent": {"Nb 4d": 84, "In 5p": 4, "In 5s": 1, "the rest": 11}, "states_at_the_fermi_level_per_eV_per_atom_of_its_element": {"Nb 4d": 0.91, "In 5s": 0.047, "In 5p": 0.3}}, "ground_state": {"method": "r²SCAN", "program": "our DFT code", "energy_above_hull_meV_per_atom": 21, "magnetic_order": "none"}, "notes_on_the_results": {"notes": ["Within 1.5 eV of the Fermi level the density of states, per eV and atom and averaged over about 0.1 eV, is highest (1.51) at the lower end of that range. Within 1.5 eV of the Fermi level it is lowest (0.50) at the upper end of that range."]}, "run_times": {"this_property": ["Our DFT code, r²SCAN single point with density of states (15 atoms, 252 k-points, 1,573-point k-mesh for the density of states): 2.9 min on 16 vCPUs (AMD EPYC)."]}}